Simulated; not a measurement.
{"formula": "Ba3Cu2F12", "space_group": "Pnnm", "property": "band gap", "method": {"name": "HSE06, without phonons or spin–orbit coupling", "program": "dft", "known_error": "In our tests on 44 magnetic insulators of 3d metals, HSE06 missed the measured gap, mostly an edge of absorption, by 0.7 eV on average, and was usually too wide."}, "notes": ["Excitations within a partly filled d shell can absorb light far below this gap.", "Coordinates of k are in the reciprocal axes of the conventional cell.", "The remaining notes are on the crystal's structure and ground state.", "r²SCAN can choose the wrong magnetic order, or give one to a crystal that really has none."], "values": {"band_gap_eV": 3.16, "gap_type": "direct", "valence_top_at": "zone-boundary point k = (0.5, 0, 0.5)", "conduction_bottom_at": "zone-boundary point k = (0.5, 0, 0.5)", "least_direct_gap_eV": 3.16}, "structure": {"cell": {"a": 9.912, "b": 10.283, "c": 9.595}, "sites": [["Ba", "4e", 0, 0, 0.2458], ["Ba", "4g", 0.1573, 0.3562, 0], ["Ba", "4g", 0.2907, 0.7739, 0], ["Cu", "8h", 0.1478, 0.6015, 0.3129], ["F", "4f", 0, 0.5, 0.3695], ["F", "4g", 0.0385, 0.8594, 0], ["F", "4g", 0.283, 0.0894, 0], ["F", "4g", 0.3558, 0.5293, 0], ["F", "8h", 0.0595, 0.7563, 0.3556], ["F", "8h", 0.0904, 0.6073, 0.1297], ["F", "8h", 0.1925, 0.1903, 0.2284], ["F", "8h", 0.2355, 0.4424, 0.2751]], "relaxed_in": "r²SCAN", "starting_structure": "a guess, made by putting other elements into another crystal's structure, and relaxing or resizing it with learned potentials"}, "ground_state": {"method": "r²SCAN", "program": "dft", "energy_above_hull_meV_per_atom": 0, "band_gap_eV": 1.49, "magnetic_order": "antiferromagnetic"}, "notes_on_the_results": {"notes": ["The valence bands are as high at Γ, to within 0.01 eV."]}, "run_times": {"this_property": ["HSE06 single point with band energies (68 atoms, 4 k-points, bands at 4 k-points, spin-polarised): 2.7 min on 32 vCPUs (Intel Xeon)."]}}